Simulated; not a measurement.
{"material": "P2₁3 PdGa(110) on I-42d AgInSe₂(110)", "family": "metals on semiconductors and insulators", "design": {"substrate": "AgInSe2", "film": "PdGa", "fit": 1}, "method": "One abrupt interface between two stoichiometric slabs in vacuum, at 0 K, with the film strained to the substrate. Indices are on the axes of each space group's standard setting. Each crystal was relaxed beforehand in r²SCAN+rVV10 in VASP. The learned potential PET-MAD ranked its faces and endings, and with D3 chose the arrangement, and but for magnetic metals and some other magnets set the film's thinning and inner displacements and each slab's far face, which DFT holds as they are. r²SCAN+rVV10 in our DFT code (PAW, 480 eV, dipole correction) relaxed up to 6 Å on each side of the interface, and the same atoms of each slab alone, for up to three pairs of endings. The values are those of the pair with the highest work of separation less the cost of its two cuts, which is the potential's less what the bare slabs gain in DFT. Band edges are those of the unstrained bulk crystals in HSE06, plus any spin–orbit shift from r²SCAN in VASP, lined up by the atoms' potentials in each slab's middle, and followed to the interface along any field there.", "check_against_measurements": {"summary": "The barriers were compared with published measurements on 249 pairs, whatever face was measured and with a pair's two barriers related by its measured gap, and were 0.45 eV off for electrons and 0.53 for holes (root mean square), with the largest misses on wide gaps. Their differences between two substrates under one metal beat predicting none, though for electrons only narrowly without the gaps of over 5 eV, but those between two metals on one substrate didn't: they were 0.44 eV off against 0.38, though 70% of those measured at 0.2 eV or more had the right sign. The works were compared with those of 62 pairs, mostly from liquid drops on ceramics or glass and then raised by 28% (the median by which the solid metals' calculated surface energies exceed their liquids' measured surface tensions), and were 0.76 J/m² too high on average, most of all on nitrides, SiC and diamond, and their differences were worse than predicting none (1.04 against 0.54 J/m²). The dipole is unchecked. Where two metals' barriers were calculated to differ by 0.65 eV or more, the measured difference was typically a third of that, so a ranking of metals is the calculation's, and may not hold in real contacts. The 25 electron barriers that were calculated at 0.6 eV or less, with 1.5 eV or more for holes, were 0.5 eV too low on average. About a fifth of the library was added after this comparison: most of its magnets, ordered alloys and semimetals, every crystal of over 24 atoms, and those with Pr, Nd or a noble gas. Eleven electron barriers with those metals, seven of them Cr's, were then 0.77 eV off, or 0.43 without Cr on BN, which was 2.2 eV too low. Three more were stopped unfinished.", "properties": {"electron barrier": {"bar": "missed, with an error in a change of substrate of 0.63 eV, against a bar of 0.40 and 1.31 for predicting no change", "least_change_taken_as_resolved": "0.65 eV"}, "hole barrier": {"bar": "missed, with an error in a change of substrate of 0.80 eV, against a bar of 0.40 and 1.71 for predicting no change", "least_change_taken_as_resolved": "0.8 eV"}}, "failed": {"a barrier's change between two metals on one substrate": "an error of 0.44 eV, against a bar of 0.40 and 0.38 for predicting no change", "work of separation": "an error in a change of 1.04 J/m², against a bar of 0.45 and 0.54 for predicting no change"}}, "known_limit": "Against measurements of liquid metals on crystals with a gap, this method's works of separation did worse than predicting no change. They are those of ideal, clean faces, and can be many times the measured ones, above all on diamond, SiC and nitrides. Our DFT code often warns that a k-mesh, which is shifted off Γ, lacks the crystal's symmetry. For 107 bulk crystals with that warning, the HSE06 gaps were within 0.1 eV of VASP's. Its effect on the slabs is untested.", "warnings": ["Nothing tests how far the two crystals would react in time, or whether this interface could be grown. Other faces, endings or oxygen contents can give very different values."], "caution": "Some of these results are doubtful; see the notes after them.", "substrate": {"formula": "AgInSe2", "space_group": "I-42d", "lattice_lengths_A": [6.128, 6.128, 11.779], "face": "(110)", "cells_in_the_ending": 1, "outer_planes_before_relaxing": "AgInSe₂, AgInSe₂ at 2.2 Å", "on_the_relaxed_bare_face": "each element's outermost atom lies at a depth of 0.0 Å for Se, 1.1 Å for In and 1.2 Å for Ag", "hse06_gap_eV": 0.88, "r2scan_rvv10_gap_without_spin_orbit_coupling_eV": 0.36, "spin_orbit_coupling_included": true, "bare_ionisation_energy_eV": 5.91, "bare_electron_affinity_eV": 5.03}, "film": {"formula": "PdGa", "space_group": "P2_13", "lattice_lengths_A": [4.889, 4.889, 4.889], "face": "(110)", "cells_in_the_ending": 1, "outer_planes_before_relaxing": "PdGa, Pd₂ at 0.9 Å, PdGa at 1.7 Å, Ga at 2.4 Å", "on_the_relaxed_bare_face": "each element's outermost atom lies at a depth of 0.0 Å for Ga and 0.1 Å for Pd", "note": "The lattice lengths are the unstrained crystal's, and the bare levels the strained film's.", "bare_work_function_eV": 4.6}, "fit": "3 cells of PdGa(110) on 2 of AgInSe₂(110), with [1-11] along [1-10], in 102.1 Å² and 184 atoms; the film is strained by +2.3% and −1.7% in the plane and −0.2% along its normal", "values": {"electron_barrier_eV": 0.03, "hole_barrier_eV": 0.85, "work_of_separation_J_per_m2": 1.27, "shortest_distance_across_A": 2.44, "interface_dipole_eV": -0.47}, "standard_errors": {"electron_barrier_eV": 0.2, "hole_barrier_eV": 0.2, "interface_dipole_eV": 0.2}, "definitions": {"electron_barrier_eV": "The substrate's conduction edge less the Fermi level.", "hole_barrier_eV": "The Fermi level less the substrate's valence edge.", "work_of_separation_J_per_m2": "The energy to part the interface into two relaxed slabs, with the film still strained.", "shortest_distance_across_A": "The shortest distance between an atom of the substrate and one of the film.", "interface_dipole_eV": "How far joining raises the film's levels against the substrate's, from where a common vacuum level puts them.", "standard_errors": "Rough allowances for tied endings, a field in a slab, charge in r²SCAN's bands or a semimetal's gap on the k-mesh. They aren't statistical, and leave out the method's own error."}, "search": ["the learned potential PET-MAD, with D3's dispersion, relaxed 96 placings of 3 pairs of endings, and has a work of separation of 1.34 J/m² for this one", "AgInSe₂ ends, before relaxing and in one cell of its face, in AgInSe₂, AgInSe₂ at 2.2 Å", "PdGa ends, before relaxing and in one cell of its face, in PdGa, Pd₂ at 0.9 Å, PdGa at 1.7 Å, Ga at 2.4 Å", "PdGa is chiral, and the search may have laid it in either hand"], "other_endings": ["in the same DFT with PdGa ending in Ga, PdGa at 0.6 Å, Pd₂ at 1.5 Å, PdGa at 2.4 Å, which ranks 0.07 J/m² behind: electron barrier −0.13 eV, hole barrier 1.01 eV, dipole −0.13 eV and work of separation 1.07 J/m², with a bare work function of 4.77 eV for PdGa and Ga–Se nearest across (its joined cell's furthest atom, of In, moved 1.77 Å; less sure, for charge in r²SCAN's own bands, a negative barrier and a rearranged joined cell)", "in the same DFT with PdGa ending in Ga, Ga at 0.4 Å, PdGa at 1.1 Å, Pd₂ at 2.0 Å, which ranks 0.24 J/m² behind: electron barrier 0.03 eV, hole barrier 0.85 eV, dipole −0.63 eV and work of separation 1.01 J/m², with a bare work function of 4.43 eV for PdGa and Ga–Se nearest across (its joined cell's furthest atom, of Ag, moved 1.30 Å; less sure, for charge in r²SCAN's own bands and a rearranged joined cell)"], "bonding": "shortest distance across 2.44 Å (Ga–Se, the film's atom first); contacts within 1.17 times their covalent radii and 0.7 Å of both atoms' shortest: Ga–Se 2.0 per nm² at 2.44–2.61 Å, Pd–Se 5.9 per nm² at 2.57–2.69 Å, Ga–Ag 2.0 per nm² at 2.61–2.62 Å, Pd–In 5.9 per nm² at 2.65–2.92 Å, Pd–Ag 3.9 per nm² at 2.68–2.99 Å", "structure": {"cell_A": [[5.136, 6.981, 0.0], [-9.488, 6.981, 0.0], [0.0, 0.0, 50.4]], "symbols": "Se Ag In Se Se Ag In Se Se Ag In Se Se Ag In Se Se Ag In Se Se Ag In Se Se Ag In Se Se Ag In Se Se Ag In Se Se Ag In Se Se Ag In Se Se Ag In Se Se Ag In Se Se Ag In Se Se Ag In Se Se Ag In Se Se Ag In Se Se Ag In Se Se Ag In Se Se Ag In Se Se Ag In Se Se Ag In Se Ga Ga Pd Ga Pd Pd Pd Ga Ga Ga Pd Ga Pd Pd Pd Ga Ga Ga Pd Ga Pd Pd Pd Ga Ga Ga Pd Ga Pd Pd Pd Ga Ga Ga Pd Ga Pd Pd Pd Ga Ga Ga Pd Ga Pd Pd Pd Ga Ga Ga Pd Ga Pd Pd Pd Ga Ga Ga Pd Ga Pd Pd Pd Ga Ga Ga Pd Ga Pd Pd Pd Ga Ga Ga Pd Ga Pd Pd Pd Ga Ga Ga Pd Ga Pd Pd Pd Ga Ga Ga Pd Ga Pd Pd Pd Ga", "substrate_atoms": 88, "positions_from_the_learned_potential_A": [[2.7, 6.18, 6.89], [2.33, 3.94, 8.06], [-2.65, 7.22, 8.02], [0.02, 2.69, 7.43], [-0.86, 6.19, 9.56], [-5.49, 6.79, 9.26], [-3.28, 10.59, 9.57], [-5.66, 9.51, 9.64], [0.09, 2.65, 11.69], [-2.19, 6.99, 11.71], [-6.93, 10.44, 11.71], [2.64, 6.07, 11.7], [-5.75, 9.58, 13.85], [-3.26, 10.47, 13.87], [-5.83, 6.98, 13.87], [-0.98, 6.13, 13.9], [2.68, 6.13, 16.02], [2.57, 3.49, 16.04], [-2.18, 6.98, 16.04], [0.08, 2.6, 16.06], [-1.0, 6.09, 18.18], [-5.83, 6.98, 18.21], [-3.26, 10.47, 18.21], [-5.72, 9.62, 18.23], [0.11, 2.64, 20.35], [-2.18, 6.98, 20.37], [2.57, 3.49, 20.37], [2.65, 6.09, 20.4], [-5.75, 9.58, 22.52], [-3.26, 10.47, 22.54], [-5.83, 6.98, 22.54], [-0.98, 6.13, 22.56], [2.68, 6.2, 24.72], [-6.84, 10.54, 24.74], [-2.26, 7.09, 24.6], [0.18, 2.57, 24.66], [-0.9, 6.1, 26.56], [-5.63, 7.03, 26.76], [-3.29, 10.45, 27.17], [-5.75, 9.62, 26.96], [-0.16, 2.87, 28.99], [-4.24, 13.77, 28.91], [-7.04, 10.23, 29.16], [2.71, 5.99, 28.49], [-4.61, 6.18, 6.89], [-4.99, 3.94, 8.06], [4.67, 7.22, 8.02], [-2.16, 9.67, 7.43], [-8.17, 6.19, 9.56], [1.83, 6.79, 9.26], [-1.11, 3.61, 9.57], [1.66, 9.51, 9.64], [-2.08, 9.63, 11.69], [5.12, 6.99, 11.71], [0.38, 10.44, 11.71], [-4.67, 6.07, 11.7], [1.56, 9.58, 13.85], [-1.09, 3.49, 13.87], [1.48, 6.98, 13.87], [-8.29, 6.13, 13.9], [-4.63, 6.13, 16.02], [0.39, 10.47, 16.04], [5.14, 6.98, 16.04], [-2.09, 9.58, 16.06], [-3.18, 13.07, 18.18], [1.48, 6.98, 18.21], [-1.09, 3.49, 18.21], [-3.54, 2.64, 18.23], [-2.06, 9.62, 20.35], [-0.0, 0.0, 20.37], [0.39, 10.47, 20.37], [-4.66, 6.09, 20.4], [1.56, 9.58, 22.52], [-1.09, 3.49, 22.54], [1.48, 6.98, 22.54], [-8.29, 6.13, 22.56], [-4.61, 6.0, 24.6], [0.25, 10.28, 24.67], [-4.32, 13.93, 24.72], [-2.26, 9.65, 24.86], [-8.12, 6.06, 26.8], [1.36, 7.51, 26.64], [-1.12, 3.5, 26.67], [-3.65, 3.05, 27.04], [-1.67, 9.77, 29.11], [-0.61, 7.12, 28.88], [-3.59, 3.79, 29.61], [-4.53, 6.35, 29.08], [-3.07, 3.94, 43.51], [-1.22, 2.14, 43.27], [1.4, 8.55, 42.58], [-4.68, 13.42, 42.56], [-2.48, 5.82, 41.96], [-0.18, 4.03, 41.66], [-1.31, 1.29, 40.83], [-2.68, 3.42, 40.86], [1.46, 7.54, 40.24], [-1.09, 5.8, 39.83], [-3.6, 5.08, 39.17], [-0.27, 2.98, 39.19], [-2.69, 2.33, 38.44], [-0.32, 0.58, 38.2], [-1.16, 4.79, 37.45], [2.31, 6.9, 37.47], [-3.56, 4.07, 36.8], [-1.23, 2.33, 36.36], [1.4, 8.58, 35.76], [4.74, 6.48, 35.76], [-2.56, 5.83, 35.04], [-0.19, 4.07, 34.76], [-1.31, 1.32, 34.05], [-2.69, 3.44, 34.06], [1.44, 7.55, 33.43], [-1.1, 5.74, 32.93], [-3.6, 5.06, 32.34], [-0.25, 3.0, 32.23], [-2.75, 2.32, 31.68], [-0.4, 0.61, 31.45], [-1.16, 4.74, 30.59], [2.17, 7.0, 30.62], [-2.81, 10.92, 43.51], [-0.96, 9.12, 43.27], [-3.47, 8.55, 42.58], [-0.07, 6.43, 42.56], [-7.35, 5.82, 41.96], [-5.06, 4.03, 41.66], [-1.04, 8.27, 40.83], [-2.42, 10.4, 40.86], [-3.42, 7.54, 40.24], [-5.96, 5.8, 39.83], [-3.33, 12.07, 39.17], [-0.01, 9.96, 39.19], [-2.43, 9.31, 38.44], [-0.06, 7.56, 38.2], [-6.03, 4.79, 37.45], [-2.56, 6.9, 37.47], [-3.3, 11.05, 36.8], [-0.97, 9.31, 36.36], [-3.48, 8.57, 35.75], [-0.16, 6.48, 35.76], [-7.43, 5.8, 35.05], [-5.08, 4.06, 34.74], [-1.06, 8.28, 34.05], [-2.48, 10.38, 33.98], [-3.42, 7.6, 33.33], [-5.98, 5.76, 32.95], [-3.33, 12.09, 32.33], [-0.05, 9.96, 32.26], [-2.43, 9.29, 31.55], [-0.1, 7.53, 31.48], [-6.08, 4.81, 30.58], [-2.55, 6.88, 30.63], [1.8, 3.94, 43.51], [-5.83, 9.12, 43.27], [1.14, 1.57, 42.58], [-4.94, 6.43, 42.56], [2.4, 5.82, 41.96], [-4.8, 11.01, 41.66], [-5.92, 8.27, 40.83], [2.19, 3.42, 40.86], [-8.29, 7.54, 40.24], [3.79, 5.8, 39.83], [1.28, 5.08, 39.17], [-4.88, 9.96, 39.19], [-7.3, 9.31, 38.44], [-4.93, 7.56, 38.2], [-5.77, 11.77, 37.45], [-7.44, 6.9, 37.47], [1.32, 4.07, 36.8], [-5.84, 9.31, 36.36], [1.15, 1.59, 35.74], [-5.02, 6.48, 35.75], [2.32, 5.81, 35.08], [-4.8, 11.05, 34.75], [-5.86, 8.28, 34.0], [2.2, 3.42, 34.03], [-8.29, 7.59, 33.39], [3.8, 5.81, 33.02], [1.29, 5.08, 32.35], [-4.85, 9.98, 32.03], [-7.25, 9.3, 31.67], [-4.99, 7.5, 31.34], [-5.72, 11.94, 30.7], [-7.51, 6.95, 30.71]], "relaxed_positions_A": [[2.7, 6.18, 6.89], [2.33, 3.94, 8.06], [-2.65, 7.22, 8.02], [0.02, 2.69, 7.43], [-0.86, 6.19, 9.56], [-5.49, 6.79, 9.26], [-3.28, 10.59, 9.57], [-5.66, 9.51, 9.64], [0.09, 2.65, 11.69], [-2.19, 6.99, 11.71], [-6.93, 10.44, 11.71], [2.64, 6.07, 11.7], [-5.75, 9.58, 13.85], [-3.26, 10.47, 13.87], [-5.83, 6.98, 13.87], [-0.98, 6.13, 13.9], [2.68, 6.13, 16.02], [2.57, 3.49, 16.04], [-2.18, 6.98, 16.04], [0.08, 2.6, 16.06], [-1.0, 6.09, 18.18], [-5.83, 6.98, 18.21], [-3.26, 10.47, 18.21], [-5.72, 9.62, 18.23], [0.11, 2.64, 20.35], [-2.18, 6.98, 20.37], [2.57, 3.49, 20.37], [2.65, 6.09, 20.4], [-5.75, 9.58, 22.52], [-3.26, 10.47, 22.54], [-5.83, 6.98, 22.54], [-0.98, 6.13, 22.56], [2.69, 6.19, 24.71], [-6.84, 10.54, 24.76], [-2.25, 7.1, 24.62], [0.18, 2.57, 24.65], [-0.84, 6.12, 26.53], [-5.63, 7.02, 26.75], [-3.28, 10.48, 27.17], [-5.73, 9.61, 26.96], [-0.13, 2.87, 28.97], [-4.28, 13.85, 28.91], [-7.02, 10.26, 29.16], [2.71, 5.98, 28.46], [-4.61, 6.18, 6.89], [-4.99, 3.94, 8.06], [4.67, 7.22, 8.02], [-2.16, 9.67, 7.43], [-8.17, 6.19, 9.56], [1.83, 6.79, 9.26], [-1.11, 3.61, 9.57], [1.66, 9.51, 9.64], [-2.08, 9.63, 11.69], [5.12, 6.99, 11.71], [0.38, 10.44, 11.71], [-4.67, 6.07, 11.7], [1.56, 9.58, 13.85], [-1.09, 3.49, 13.87], [1.48, 6.98, 13.87], [-8.29, 6.13, 13.9], [-4.63, 6.13, 16.02], [0.39, 10.47, 16.04], [5.14, 6.98, 16.04], [-2.09, 9.58, 16.06], [-3.18, 13.07, 18.18], [1.48, 6.98, 18.21], [-1.09, 3.49, 18.21], [-3.54, 2.64, 18.23], [-2.06, 9.62, 20.35], [0.0, 0.0, 20.37], [0.39, 10.47, 20.37], [-4.66, 6.09, 20.4], [1.56, 9.58, 22.52], [-1.09, 3.49, 22.54], [1.48, 6.98, 22.54], [-8.29, 6.13, 22.56], [-4.6, 6.0, 24.6], [0.26, 10.28, 24.69], [-4.32, 13.94, 24.72], [-2.25, 9.66, 24.85], [-8.13, 6.11, 26.81], [1.41, 7.56, 26.63], [-1.11, 3.52, 26.67], [-3.63, 3.08, 27.07], [-1.69, 9.82, 29.11], [-0.63, 7.08, 28.88], [-3.56, 3.84, 29.66], [-4.5, 6.38, 29.07], [-3.09, 3.93, 43.52], [-1.24, 2.12, 43.28], [1.38, 8.53, 42.59], [-4.7, 13.4, 42.57], [-2.5, 5.8, 41.97], [-0.2, 4.01, 41.68], [-1.33, 1.27, 40.84], [-2.7, 3.4, 40.87], [1.44, 7.53, 40.25], [-1.11, 5.78, 39.84], [-3.62, 5.07, 39.18], [-0.29, 2.96, 39.2], [-2.71, 2.31, 38.45], [-0.34, 0.57, 38.21], [-1.18, 4.77, 37.46], [2.29, 6.89, 37.48], [-3.58, 4.05, 36.81], [-1.25, 2.31, 36.37], [1.37, 8.55, 35.77], [4.73, 6.44, 35.78], [-2.55, 5.81, 35.04], [-0.19, 4.05, 34.76], [-1.32, 1.31, 34.05], [-2.68, 3.43, 34.08], [1.44, 7.51, 33.44], [-1.09, 5.75, 32.97], [-3.61, 5.03, 32.32], [-0.27, 2.98, 32.29], [-2.76, 2.29, 31.68], [-0.41, 0.58, 31.48], [-1.14, 4.72, 30.63], [2.18, 6.98, 30.62], [-2.83, 10.91, 43.52], [-0.98, 9.1, 43.28], [-3.49, 8.53, 42.59], [-0.09, 6.42, 42.57], [-7.37, 5.8, 41.97], [-5.08, 4.01, 41.68], [-1.07, 8.25, 40.84], [-2.44, 10.38, 40.87], [-3.44, 7.53, 40.25], [-5.98, 5.78, 39.84], [-3.35, 12.05, 39.18], [-0.03, 9.94, 39.2], [-2.45, 9.29, 38.45], [-0.08, 7.55, 38.21], [-6.05, 4.77, 37.46], [-2.58, 6.89, 37.48], [-3.32, 11.04, 36.81], [-0.99, 9.3, 36.37], [-3.51, 8.53, 35.76], [-0.15, 6.45, 35.78], [-7.43, 5.77, 35.05], [-5.07, 4.05, 34.73], [-1.06, 8.26, 34.04], [-2.47, 10.35, 34.03], [-3.43, 7.6, 33.36], [-5.98, 5.79, 32.99], [-3.32, 12.05, 32.33], [-0.07, 9.93, 32.3], [-2.44, 9.3, 31.55], [-0.08, 7.52, 31.47], [-6.06, 4.82, 30.61], [-2.51, 6.88, 30.68], [1.78, 3.93, 43.52], [-5.86, 9.1, 43.28], [1.12, 1.55, 42.59], [-4.96, 6.42, 42.57], [2.38, 5.8, 41.97], [-4.82, 10.99, 41.68], [-5.94, 8.25, 40.84], [2.17, 3.4, 40.87], [-8.31, 7.53, 40.25], [3.77, 5.78, 39.84], [1.26, 5.07, 39.18], [-4.9, 9.94, 39.2], [-7.32, 9.29, 38.45], [-4.96, 7.55, 38.21], [-5.79, 11.75, 37.46], [-7.46, 6.89, 37.48], [1.29, 4.05, 36.81], [-5.86, 9.3, 36.37], [1.11, 1.56, 35.77], [-5.04, 6.45, 35.76], [2.33, 5.78, 35.08], [-4.8, 11.0, 34.75], [-5.87, 8.29, 33.98], [2.19, 3.41, 34.06], [-8.3, 7.58, 33.43], [3.81, 5.79, 33.06], [1.29, 5.06, 32.36], [-4.88, 9.97, 32.09], [-7.26, 9.29, 31.65], [-4.98, 7.47, 31.34], [-5.69, 11.96, 30.7], [-7.53, 6.93, 30.73]], "largest_force_eV_per_A": 0.021}, "notes_on_the_results": {"warnings": ["The Fermi level has reached r²SCAN's own conduction band, whose carriers hold it back, so the barriers are less sure. The edges are read just behind the relaxed atoms.", "The joined cell has rearranged, moving an atom of Ag in AgInSe₂ by 1.6 Å, and another search could end elsewhere."]}, "run_times": ["structure search with the learned potential PET-MAD and D3 (184 atoms): 599 s on 16 vCPUs (AMD EPYC).", "r²SCAN+rVV10 potentials and edges of a bulk crystal in our DFT code (8 atoms): 7 s on 16 vCPUs (AMD EPYC).", "HSE06 band edges of a bulk crystal in our DFT code (8 atoms): 14 s on 16 vCPUs (AMD EPYC).", "r²SCAN+rVV10 relaxation of a slab in our DFT code, 7 runs (88 to 184 atoms): 92 to 1,064 s each on 16 vCPUs (AMD EPYC, Intel Xeon).", "r²SCAN+rVV10 single point of a slab in our DFT code, 3 runs (184 atoms): 411 to 1,001 s each on 60 vCPUs (AMD EPYC, Intel Xeon).", "r²SCAN+rVV10 single point of a slab in our DFT code, 4 runs (88 to 96 atoms): 134 to 204 s each on 16 vCPUs (AMD EPYC)."]}